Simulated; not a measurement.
{"formula": "Lu3NbO7", "space_group": "P-1", "property": "phonon spectrum", "method": {"name": "harmonic phonons by finite displacements in r²SCAN", "program": "Our DFT code for the forces and phonopy 4.13 for the interpolation, with our own scripts for the force constants and sums", "known_error": "In our tests of r²SCAN, 11 of 136 crystals with a measured structure had an imaginary mode, and in 7 crystals whose lowest mode was at 20i to 73i cm⁻¹, VASP's lay within 9 cm⁻¹ of it."}, "notes": ["The force constants are from frozen waves at 8 distinct wavevectors, on a superlattice that is at least 12 Å across.", "The LO–TO splitting is from Born charges and ε∞ found by perturbation theory in our DFT code with r²SCAN.", "The zone's boundary is listed only where a wave doubles the cell.", "The dispersion's lines are in the reciprocal axes of the conventional cell, and run from Γ up to the wave that doubles the primitive cell. A point with * is interpolated, which is least sure for the lowest branches, and can make a real mode imaginary. At ζ = 0 the longitudinal modes have their shift for that direction.", "A negative frequency is an imaginary one.", "Wavevectors q are in the reciprocal axes of the conventional cell.", "The remaining notes are on the crystal's structure and ground state.", "In a wide-gap oxide of Ti, V, Nb, Ta, Mo or W, the gap in r²SCAN is typically 0 to 15% below the measured edge of absorption, by our tests."], "caution": "Some of these results are doubtful; see the notes after them.", "structure": {"cell": {"a": 6.228, "b": 6.35, "c": 7.438, "alpha": 73.33, "beta": 89.55, "gamma": 82.2}, "sites": [["Lu", "2i", 0.2651, 0.4609, 0.3851], ["Lu", "2i", 0.2675, 0.4527, 0.8953], ["Lu", "2i", 0.4539, 0.993, 0.749], ["Nb", "1a", 0, 0, 0], ["Nb", "1b", 0, 0, 0.5], ["O", "2i", 0.0729, 0.6614, 0.1104], ["O", "2i", 0.0789, 0.6765, 0.5447], ["O", "2i", 0.0963, 0.9482, 0.7641], ["O", "2i", 0.2937, 0.0687, 0.0204], ["O", "2i", 0.2948, 0.0742, 0.4467], ["O", "2i", 0.4441, 0.3463, 0.6661], ["O", "2i", 0.4632, 0.36, 0.1592]], "relaxed_in": "r²SCAN", "starting_structure": "a guess, made by putting other elements into another crystal's structure, and relaxing or resizing it with learned potentials"}, "values": {"has_imaginary_modes": true, "most_imaginary_frequency_cm-1": -56, "most_imaginary_at": "q = (1/2, 1/2, 1/2)", "highest_frequency_cm-1": 878, "optical_frequencies_at_gamma_cm-1": [40, 61, 83, 83, 87, 96, 104, 110, 119, 123, 123, 126, 127, 142, 146, 163, 166, 172, 187, 197, 200, 204, 227, 246, 255, 266, 271, 283, 291, 293, 306, 311, 327, 348, 349, 355, 357, 360, 371, 385, 387, 392, 396, 429, 430, 452, 470, 476, 480, 490, 516, 524, 541, 556, 571, 579, 608, 640, 653, 666, 673, 767, 878], "frequencies_at_zone_boundary_cm-1": {"q = (1/2, 1/2, 1/2)": [-56, 29, 76, 77, 84, 88, 90, 95, 104, 104, 109, 112, 114, 118, 121, 130, 149, 160, 164, 180, 188, 192, 220, 220, 221, 224, 227, 265, 274, 280, 284, 296, 299, 311, 325, 330, 348, 349, 359, 362, 366, 370, 372, 395, 400, 420, 421, 438, 450, 456, 474, 478, 534, 537, 555, 556, 571, 612, 617, 622, 633, 640, 704, 706, 831, 838], "q = (0, 1/2, 1/2)": [-31, 32, 70, 78, 80, 90, 90, 95, 99, 102, 107, 116, 119, 127, 136, 141, 148, 149, 170, 176, 182, 192, 207, 215, 226, 229, 233, 262, 271, 275, 285, 293, 307, 324, 325, 327, 334, 349, 355, 358, 371, 381, 388, 389, 416, 418, 425, 440, 454, 457, 477, 481, 518, 521, 545, 547, 565, 587, 621, 622, 633, 671, 694, 697, 832, 841], "q = (1/2, 0, 0)": [-14, 54, 56, 67, 80, 82, 93, 96, 96, 103, 106, 107, 110, 117, 124, 133, 143, 156, 157, 168, 173, 186, 187, 197, 223, 232, 241, 246, 276, 280, 285, 296, 301, 316, 325, 325, 334, 346, 354, 364, 380, 381, 384, 388, 390, 404, 428, 440, 463, 476, 479, 505, 508, 519, 541, 545, 587, 608, 608, 618, 626, 650, 660, 753, 758, 875], "q = (0, 0, 1/2)": [24, 48, 62, 63, 76, 80, 91, 93, 100, 104, 105, 109, 120, 132, 141, 145, 151, 156, 172, 180, 187, 192, 192, 198, 214, 231, 247, 261, 274, 277, 283, 290, 303, 318, 321, 341, 347, 350, 355, 365, 373, 377, 383, 397, 408, 409, 415, 435, 460, 465, 478, 485, 510, 512, 538, 552, 560, 569, 600, 613, 648, 663, 697, 700, 842, 847], "q = (1/2, 1/2, 0)": [28, 69, 73, 74, 78, 78, 86, 97, 97, 101, 109, 111, 111, 117, 119, 132, 140, 161, 165, 176, 178, 194, 200, 209, 224, 235, 246, 252, 256, 265, 272, 293, 298, 307, 323, 330, 335, 348, 351, 373, 377, 381, 387, 392, 393, 409, 427, 450, 458, 463, 468, 514, 518, 536, 543, 549, 573, 612, 614, 626, 639, 644, 660, 746, 756, 874], "q = (0, 1/2, 0)": [41, 57, 60, 70, 73, 80, 82, 94, 101, 103, 105, 115, 122, 125, 140, 141, 141, 155, 161, 171, 180, 186, 191, 214, 232, 232, 247, 255, 261, 274, 276, 290, 300, 304, 316, 324, 339, 340, 362, 366, 376, 383, 388, 394, 412, 425, 444, 454, 457, 463, 476, 486, 496, 537, 539, 550, 565, 577, 594, 636, 660, 666, 669, 693, 765, 878], "q = (1/2, 0, 1/2)": [45, 56, 69, 76, 83, 88, 91, 94, 96, 100, 108, 113, 120, 125, 125, 134, 153, 160, 174, 177, 181, 194, 199, 205, 218, 220, 251, 270, 280, 283, 289, 289, 301, 302, 318, 332, 337, 347, 348, 348, 372, 376, 384, 385, 409, 413, 431, 444, 446, 458, 470, 470, 518, 531, 552, 554, 567, 605, 607, 630, 642, 651, 699, 699, 834, 842]}, "dispersion_cm-1": {"(ζ, 0, 0)": {"ζ = 0": [0, 0, 0, 40, 61, 83, 83, 87, 97, 103, 110, 119, 123, 124, 127, 127, 142, 146, 163, 167, 171, 194, 197, 201, 208, 241, 255, 255, 266, 277, 283, 293, 302, 306, 314, 327, 349, 355, 357, 360, 363, 371, 385, 392, 396, 428, 429, 452, 467, 470, 477, 490, 516, 519, 528, 556, 558, 575, 608, 621, 641, 666, 673, 726, 767, 878], "ζ = 1/4*": [33, 41, 41, 56, 74, 79, 88, 92, 101, 104, 107, 110, 114, 117, 128, 131, 136, 150, 160, 168, 176, 184, 194, 205, 215, 236, 246, 252, 275, 278, 283, 289, 300, 310, 322, 332, 337, 352, 361, 363, 368, 374, 381, 389, 397, 416, 427, 450, 462, 470, 481, 497, 511, 521, 534, 550, 576, 584, 608, 621, 637, 658, 667, 738, 765, 876], "ζ = 1/2": [-14, 54, 56, 67, 80, 82, 93, 96, 96, 103, 106, 107, 110, 117, 124, 133, 143, 156, 157, 168, 173, 186, 187, 197, 223, 232, 241, 246, 276, 280, 285, 296, 301, 316, 325, 325, 334, 346, 354, 364, 380, 381, 384, 388, 390, 404, 428, 440, 463, 476, 479, 505, 508, 519, 541, 545, 587, 608, 608, 618, 626, 650, 660, 753, 758, 875]}, "(0, ζ, 0)": {"ζ = 0": [0, 0, 0, 48, 70, 83, 83, 87, 99, 104, 110, 119, 123, 124, 127, 142, 142, 161, 163, 171, 179, 189, 197, 202, 212, 227, 255, 258, 267, 271, 283, 293, 300, 306, 319, 339, 349, 350, 357, 360, 371, 385, 387, 392, 396, 425, 429, 452, 454, 470, 480, 490, 516, 521, 540, 545, 556, 577, 608, 640, 652, 666, 673, 688, 767, 878], "ζ = 1/4*": [33, 38, 41, 65, 73, 74, 87, 95, 95, 102, 107, 119, 119, 124, 134, 137, 142, 158, 162, 170, 180, 185, 202, 206, 225, 229, 245, 249, 270, 276, 281, 288, 297, 307, 318, 337, 343, 350, 355, 362, 369, 377, 395, 400, 405, 422, 437, 445, 459, 468, 482, 488, 498, 534, 537, 546, 564, 572, 606, 638, 654, 667, 671, 691, 766, 878], "ζ = 1/2": [41, 57, 60, 70, 73, 80, 82, 94, 101, 103, 105, 115, 122, 125, 140, 141, 141, 155, 161, 171, 180, 186, 191, 214, 232, 232, 247, 255, 261, 274, 276, 290, 300, 304, 316, 324, 339, 340, 362, 366, 376, 383, 388, 394, 412, 425, 444, 454, 457, 463, 476, 486, 496, 537, 539, 550, 565, 577, 594, 636, 660, 666, 669, 693, 765, 878]}, "(0, 0, ζ)": {"ζ = 0": [0, 0, 0, 40, 61, 83, 87, 88, 98, 106, 110, 119, 123, 124, 127, 139, 142, 156, 163, 169, 171, 188, 197, 200, 214, 242, 248, 255, 271, 283, 290, 293, 306, 308, 327, 344, 349, 351, 355, 360, 371, 385, 387, 392, 396, 420, 429, 446, 452, 470, 476, 490, 509, 516, 526, 556, 557, 572, 602, 608, 652, 666, 673, 750, 767, 878], "ζ = 1/4*": [29, 30, 43, 60, 65, 83, 87, 92, 99, 103, 111, 114, 121, 129, 134, 138, 153, 156, 162, 173, 177, 192, 196, 197, 217, 233, 249, 254, 266, 281, 290, 297, 310, 314, 316, 344, 347, 353, 356, 361, 369, 380, 389, 394, 401, 413, 426, 438, 458, 466, 480, 485, 509, 515, 531, 555, 559, 570, 600, 611, 650, 666, 679, 724, 802, 870], "ζ = 1/2": [24, 48, 62, 63, 76, 80, 91, 93, 100, 104, 105, 109, 120, 132, 141, 145, 151, 156, 172, 180, 187, 192, 192, 198, 214, 231, 247, 261, 274, 277, 283, 290, 303, 318, 321, 341, 347, 350, 355, 365, 373, 377, 383, 397, 408, 409, 415, 435, 460, 465, 478, 485, 510, 512, 538, 552, 560, 569, 600, 613, 648, 663, 697, 700, 842, 847]}}, "density_of_states": {"bin_width_cm-1": 50, "percent_of_modes": [2, 10, 13, 8, 7, 8, 8, 10, 5, 6, 5, 4, 5, 3, 1, 1, 1, 1], "percent_imaginary": 0.3}, "mean_frequency_cm-1": null, "zero_point_energy_meV_per_atom": null, "vibrational_entropy_J_per_K_mol_atoms": null, "isochoric_heat_capacity_J_per_K_mol_atoms": null}, "ground_state": {"method": "r²SCAN", "program": "our DFT code", "energy_above_hull_meV_per_atom": 27, "magnetic_order": "none"}, "notes_on_the_results": {"notes": ["There are imaginary modes at 3 of the 8 wavevectors that were calculated. The lowest calculated mode is 56i cm⁻¹ at q = (1/2, 1/2, 1/2). It has 51% of its kinetic energy on O and 45% on Lu. O moves furthest. So the crystal would distort at 0 K, unless zero-point motion prevents it. Heat can make such a structure stable, which harmonic phonons can't show.", "The optical frequencies at Γ are without the shift of the longitudinal modes, which takes none above the highest.", "The sums over the modes don't count as values, since they need every mode to be real. With every imaginary mode, which is 0.3% of all, taken as a real one of the same size, the sums over the zone give a mean frequency of 328 cm⁻¹, a zero-point energy of 60.9 meV per atom, and at 298 K an entropy of 22.6 and a heat capacity of 19.7 J/(K·mol of atoms)."]}, "run_times": {"this_property": ["Our DFT code, r²SCAN single point, 313 runs: from 14 s (22 atoms, 96 k-points) to 85 s (44 atoms, 48 k-points) on 16 vCPUs, summing to 3.2 h.", "Our DFT code, r²SCAN DFPT permittivity and Born charges with their ground state (22 atoms, 36 k-points, further k-points of its own for the field's response): 48 s on 16 vCPUs (AMD EPYC).", "phonopy, phonon spectrum and thermal properties from given force constants (22 atoms): 34 s on 4 vCPUs (Intel Xeon).", "phonopy, phonon density of states from given force constants (22 atoms): 13 s on 4 vCPUs (Intel Xeon).", "phonopy, phonon dispersion from given force constants (22 atoms): 4 s on 4 vCPUs (Intel Xeon).", "Together these used 51 vCPU-hours."]}}